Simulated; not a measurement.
{"formula": "Ag3BiS3", "space_group": "R3c", "property": "surface energy and band edges", "of": {"face": "(2 1 -3 1)", "terminations": ["Ag, with S at 0.55 Å beneath it as cut", "Bi, with 2 S at 0.30 Å beneath it as cut"]}, "method": {"name": "r²SCAN on a slab", "program": "dft"}, "notes": ["The cut breaks 7.4 Ag–S (2.46 to 2.74 Å) and 2.1 Bi–S (2.59 Å) bonds per nm², besides 2.1 Ag–Ag (3.12 Å) contacts, for the two new faces together.", "The slab's two sides differ, so its energy and stress are their means, and any pair of numbers is in the order of the terminations.", "The slab is bare and stoichiometric. A learned potential (PET-OMat) chose its cut.", "The values leave out spin–orbit coupling.", "The remaining notes are on the crystal's structure and ground state.", "r²SCAN puts Cu's and Ag's filled d levels too high, so such a compound's gap is typically 0.6 to 1.1 eV too narrow, and can close.", "With spin–orbit coupling a gap in r²SCAN is usually too narrow, so it needn't be nearer the real one than the gap without."], "caution": "Some of these results are doubtful; see the notes after them.", "structure": {"cell": {"a": 11.275, "c": 8.705}, "sites": [["Ag", "18b", 0.0344, 0.3006, 0], ["Bi", "6a", 0, 0, 0.3194], ["S", "18b", 0.2132, 0.4414, 0.3288]], "relaxed_in": "r²SCAN", "starting_structure": "a guess, made by putting other elements into another crystal's structure, and relaxing or resizing it with learned potentials", "slab": {"atoms": 84, "thickness_A": 20.4, "surface_cell": {"a": 7.13, "b": 13.31, "gamma": 82.4}}}, "values": {"mean_surface_energy_J_per_m2": null, "ionisation_energy_eV": null, "electron_affinity_eV": null}, "ground_state": {"method": "r²SCAN", "program": "dft", "energy_above_hull_meV_per_atom": 16, "magnetic_order": "none"}, "notes_on_the_results": {"notes": ["As cut, the slab has an electric field inside, from a polar cut or from charge that passes between its sides, and it wasn't relaxed. Another termination of this face needn't have one. Such a field tilts a slab's levels, and makes its energy depend on its thickness. So its figures are unreliable, and none is given as a value.", "The remaining notes are on the crystal's structure and ground state.", "Another structure of this formula, one built by analogy with a form of Ag₃SbS₃, in space group P2_1/c, lies 11 meV per atom below the crystal."], "on_the_method": {"known_error": "None applies, since it gives no value."}}, "run_times": {"this_property": ["The learned potential PET-OMat, first guess at the structure, which DFT may not use (14 atoms): 13 s on 4 vCPUs (AMD EPYC).", "The learned potential PET-OMat, screening and relaxations of candidate slabs, 5 runs (at most 128 atoms): from 84 s (1 face) to 7.4 min (12 faces) on 16 vCPUs (AMD EPYC), summing to 17 min.", "r²SCAN single point, 24 runs: from 27 s (42 atoms, 9 k-points, cell with vacuum) to 16 min (140 atoms, 28 k-points, cell with vacuum) on 16 vCPUs (Intel Xeon), summing to 84 min.", "r²SCAN single point, 9 runs: from 14 s (14 atoms, 54 k-points) to 60 s (14 atoms, 120 k-points) on 4 vCPUs (Intel Xeon), summing to 4.6 min.", "r²SCAN relaxation in a fixed cell, 5 runs (cell with vacuum): from 30 s (28 atoms, 6 k-points, 8 steps) to 4.8 min (56 atoms, 6 k-points, 12 steps) on 16 vCPUs (Intel Xeon), summing to 9.6 min.", "r²SCAN single point with band energies (42 atoms, 9 k-points, bands at 20 k-points, cell with vacuum): 63 s on 16 vCPUs (Intel Xeon).", "r²SCAN single point with band energies, 2 runs (14 atoms, bands at 1 k-point): 11 s (3×3×3 k-mesh) and 17 s (54 k-points) on 4 vCPUs (Intel Xeon).", "HSE06 single point with band energies (14 atoms, 54 k-points, bands at 3 k-points): 90 s on 16 vCPUs (Intel Xeon).", "HSE06 single point (28 atoms, 4 k-points, cell with vacuum): 65 s on 16 vCPUs (Intel Xeon).", "Together these used 31 vCPU-hours.", "These runs were for 8 cuts of its faces together."]}}